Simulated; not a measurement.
{"formula": "La4PtAl12", "space_group": "Im-3m", "property": "orbital make-up of the electronic states", "method": {"name": "r²SCAN, with Löwdin's projections of the states", "program": "our DFT code", "known_error": "In our tests on 61 crystals, our DFT code and VASP agreed within 0.05 eV on a centre and 1 point on a share nine times in ten, but another choice of orbitals often changes a share by 10 to 60% of itself, and typically moves a centre by 0.1 eV, or by 0.3 for an early metal's d and 0.7 for a metal's p."}, "notes": ["Our DFT code projects the states on free atoms' orbitals, made orthogonal by Löwdin's method, and our own script averages over energy, so counts and shares are approximate.", "A shell's centre is the mean energy of the middle 80% of its filled states, over all its element's atoms, and its marks are the means around their 10% and 90% points. Its count includes its share of the bonds, so a formally empty shell has one too.", "Energies are from the Fermi level, and states are counted down to −12 eV, or −17 for La 5d and Al 3p. A shell may have gaps between its marks, so its centre is a mean and needn't be a level. Weight in a distant band can pull a mark far out, and the centre too.", "Densities of states are of both spins, and are converged to about 5%, except beside narrow peaks and in dips. Those at the Fermi level are averaged over about 0.1 eV, so beside a steep edge they take in its tail.", "The rest of the states lies in shells that aren't named, such as most elements' outer s, or in no orbital, as between the atoms. Most metals' empty p shells aren't projected on, so their neighbours' counts and shares take in part of that weight.", "The d shell of La is wide enough to take in part of the neighbours' states, so its weight in the filled states and at the Fermi level can be too high.", "The f shell of La is empty in the free atom, so its count is mixed in from other states, and its weight in the filled states and at the Fermi level depends much on the projection.", "These states are calculated without spin–orbit coupling, which would split Pt 5d."], "structure": {"cell": {"a": 8.917}, "sites": [["La", "8c", 0.25, 0.25, 0.25], ["Pt", "2a", 0, 0, 0], ["Al", "12d", 0.25, 0, 0.5], ["Al", "12e", 0.2927, 0, 0]], "relaxed_in": "r²SCAN", "starting_structure": "a guess, made by putting other elements into a known structure and scaling its cell"}, "values": {"filled_shells": {"La 5d": {"electrons_per_atom": 2.7, "centre_eV": -2.34, "lower_mark_eV": -5.6, "upper_mark_eV": -0.6}, "La 4f": {"electrons_per_atom": 0.1, "centre_eV": -1.42, "lower_mark_eV": -4.2, "upper_mark_eV": -0.2}, "Pt 5d": {"electrons_per_atom": 9.0, "centre_eV": -3.98, "lower_mark_eV": -5.2, "upper_mark_eV": -2.5}, "Al 3p": {"electrons_per_atom": 2.0, "centre_eV": -3.0, "lower_mark_eV": -8.9, "upper_mark_eV": -0.7}}, "states_at_the_fermi_level_per_eV_per_atom": 0.22, "mean_states_per_eV_per_atom_in_ranges_from_the_fermi_level": {"−1.5 to 0 eV": 0.48, "−0.3 to 0 eV": 0.26, "0 to 0.3 eV": 0.29, "0 to 1.5 eV": 0.41}, "shares_at_the_fermi_level_percent": {"Al 3p": 43, "La 5d": 30, "La 4f": 7, "Pt 5d": 2, "the rest": 18}, "states_at_the_fermi_level_per_eV_per_atom_of_its_element": {"La 5d": 0.28, "La 4f": 0.069, "Pt 5d": 0.062, "Al 3p": 0.13}}, "ground_state": {"method": "r²SCAN", "program": "our DFT code", "energy_above_hull_meV_per_atom": 76, "magnetic_order": "none"}, "notes_on_the_results": {"notes": ["Within 1.5 eV of the Fermi level the density of states, per eV and atom and averaged over about 0.1 eV, is highest (0.86) at the lower end of that range. Within 1.5 eV of the Fermi level it is lowest (0.21) at −0.05 eV."]}, "run_times": {"this_property": ["Our DFT code, r²SCAN single point with density of states (17 atoms, 6×6×6 k-mesh, 11×11×11 k-mesh for the density of states): 15 s on 16 vCPUs (AMD EPYC)."]}}